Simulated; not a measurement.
{"formula": "ScSiSe3", "space_group": "R-3", "property": "Raman spectrum", "method": {"name": "harmonic modes at Γ, from force constants by displacements in r²SCAN+rVV10, and Born charges and Raman tensors by perturbation theory in r²SCAN, with Placzek's formula for a powder's areas at 532 nm and 300 K, off resonance", "program": "The DFT code, with our own scripts for the modes, their symmetries and their areas", "known_error": "In our tests on 40 insulators, half of 110 measured Raman lines were met within 1.4%, and nine in ten within 7%; the line of largest area was the one that is measured strongest in 8 of 10 crystals (whose spectra we took from memory), and no efficiency was set against a measured one."}, "notes": ["Strongest means of largest area. Widths aren't calculated, and a narrow line may stand taller.", "Only a few kinds of bond are examined in naming a mode's motion, so it may also stretch others.", "The remaining notes are on the crystal's structure and ground state.", "The gap in r²SCAN+rVV10 is typically 20 to 30% too narrow, by our tests."], "caution": "Some of these results are doubtful; see the notes after them.", "values": {"lines_allowed_by_symmetry": 10, "strongest_line_cm-1": 158, "strongest_line_percent_of_area": 31, "strongest_line_efficiency_1e-9_per_cm_per_sr": 1700, "total_efficiency_1e-9_per_cm_per_sr": 5300, "lines": [{"frequency_cm-1": 79, "symmetry": "Ag", "area_percent_of_strongest": "<1", "kinetic_energy_and_motion": "Se 73%, Sc 27%; turns Si₂Se₆ groups"}, {"frequency_cm-1": 110, "symmetry": "Eg", "area_percent_of_strongest": 27, "kinetic_energy_and_motion": "Se 91%"}, {"frequency_cm-1": 119, "symmetry": "Eg", "area_percent_of_strongest": 8, "kinetic_energy_and_motion": "Se 92%"}, {"frequency_cm-1": 150, "symmetry": "Eg", "area_percent_of_strongest": 72, "kinetic_energy_and_motion": "Se 87%; bends Si₂Se₆ groups"}, {"frequency_cm-1": 158, "symmetry": "Ag", "area_percent_of_strongest": 100, "kinetic_energy_and_motion": "Se 100%; bends Si₂Se₆ groups"}, {"frequency_cm-1": 193, "symmetry": "Ag", "area_percent_of_strongest": "<1", "kinetic_energy_and_motion": "Sc 73%, Se 27%; stretches Sc–Se"}, {"frequency_cm-1": 211, "symmetry": "Ag", "area_percent_of_strongest": 77, "kinetic_energy_and_motion": "Se 99%; stretches Si–Se symmetrically"}, {"frequency_cm-1": 236, "symmetry": "Eg", "area_percent_of_strongest": 11, "kinetic_energy_and_motion": "Sc 85%; stretches Sc–Se"}, {"frequency_cm-1": 406, "symmetry": "Eg", "area_percent_of_strongest": 2, "kinetic_energy_and_motion": "Si 82%, Se 16%; stretches Si–Se antisymmetrically"}, {"frequency_cm-1": 571, "symmetry": "Ag", "area_percent_of_strongest": 24, "kinetic_energy_and_motion": "Si 99%; stretches Si–Si"}], "optical_modes_by_where_symmetry_allows_them": {"Raman": "5Ag + 5Eg", "infrared": "4Au + 4Eu"}, "mean_electronic_permittivity": 7.19}, "structure": {"cell": {"a": 6.492, "c": 19.977}, "sites": [["Sc", "6c", 0, 0, 0.1664], ["Si", "6c", 0, 0, 0.4437], ["Se", "18f", -0.0004, 0.34, 0.5857]], "relaxed_in": "r²SCAN+rVV10", "starting_structure": "a guess, made by putting other elements into another crystal's structure, and relaxing or resizing it with learned potentials"}, "ground_state": {"method": "r²SCAN+rVV10", "program": "dft", "energy_above_hull_meV_per_atom": 0, "magnetic_order": "none"}, "notes_on_the_results": {"notes": ["The line at 211 cm⁻¹ is 77% as strong as the strongest, so the calculation's error could make them change places.", "In the vibration at 158 cm⁻¹, with the largest move of an atom taken as 0.1 Å, the first-order changes of length include +0.03 Å for Si–Si (2.25 Å long), +0.02 Å for Si–Se (2.29 Å long) and +0.06 to +0.07 Å for Sc–Se (2.74 Å long).", "With a least direct gap of only 1.58 eV in r²SCAN+rVV10, the Raman strengths are rough, and in our test a gap of 1.2 eV gave ZnO the wrong strongest line. They grow fast as a gap narrows, so any error in the gap shows in them, and a laser of 2.33 eV that is near the real gap, or above it, gives other strengths, by resonance.", "A separate calculation of its harmonic spectrum, by frozen waves, found no imaginary mode at its own wavevectors."]}, "run_times": {"this_property": ["r²SCAN+rVV10 finite-difference Γ-point phonons with their ground state (10 atoms, 81 k-points): 59 s on 16 vCPUs (AMD EPYC).", "r²SCAN DFPT permittivity and Born charges with their ground state (10 atoms, 81 k-points, further k-points of its own for the field's response): 30 s on 16 vCPUs (AMD EPYC).", "r²SCAN DFPT Raman tensors and χ⁽²⁾ with their ground state (10 atoms, 4×4×4 k-mesh, 6×6×6 k-mesh for the density and further k-points of its own for the field's response): 6.6 min on 16 vCPUs (AMD EPYC).", "Together these used 2.2 vCPU-hours."]}}